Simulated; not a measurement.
{"material": "Fm-3m Pt(111) on P-1 In₄Sn₃O₁₂(001)", "family": "metals on semiconductors and insulators", "design": {"substrate": "In4Sn3O12", "film": "Pt", "fit": 1}, "method": "One abrupt interface between two stoichiometric slabs in vacuum, at 0 K, with the film strained to the substrate. Indices are on the axes of each space group's standard setting. Each crystal was relaxed beforehand in r²SCAN+rVV10 in VASP. The learned potential PET-MAD ranked its faces and endings, and with D3 chose the arrangement, and but for magnetic metals and some other magnets set the film's thinning and inner displacements and each slab's far face, which DFT holds as they are. r²SCAN+rVV10 in our DFT code (PAW, 480 eV, dipole correction) relaxed up to 6 Å on each side of the interface, and the same atoms of each slab alone, for up to three pairs of endings. The values are those of the pair with the highest work of separation less the cost of its two cuts, which is the potential's less what the bare slabs gain in DFT. Band edges are those of the unstrained bulk crystals in HSE06, plus any spin–orbit shift from r²SCAN in VASP, lined up by the atoms' potentials in each slab's middle, and followed to the interface along any field there.", "check_against_measurements": {"summary": "The barriers were compared with published measurements on 249 pairs, whatever face was measured and with a pair's two barriers related by its measured gap, and were 0.45 eV off for electrons and 0.53 for holes (root mean square), with the largest misses on wide gaps. Their differences between two substrates under one metal beat predicting none, though for electrons only narrowly without the gaps of over 5 eV, but those between two metals on one substrate didn't: they were 0.44 eV off against 0.38, though 70% of those measured at 0.2 eV or more had the right sign. The works were compared with those of 62 pairs, mostly from liquid drops on ceramics or glass and then raised by 28% (the median by which the solid metals' calculated surface energies exceed their liquids' measured surface tensions), and were 0.76 J/m² too high on average, most of all on nitrides, SiC and diamond, and their differences were worse than predicting none (1.04 against 0.54 J/m²). The dipole is unchecked. Where two metals' barriers were calculated to differ by 0.65 eV or more, the measured difference was typically a third of that, so a ranking of metals is the calculation's, and may not hold in real contacts. The 25 electron barriers that were calculated at 0.6 eV or less, with 1.5 eV or more for holes, were 0.5 eV too low on average. About a fifth of the library was added after this comparison: most of its magnets, ordered alloys and semimetals, every crystal of over 24 atoms, and those with Pr, Nd or a noble gas. Eleven electron barriers with those metals, seven of them Cr's, were then 0.77 eV off, or 0.43 without Cr on BN, which was 2.2 eV too low. Three more were stopped unfinished.", "properties": {"electron barrier": {"bar": "missed, with an error in a change of substrate of 0.63 eV, against a bar of 0.40 and 1.31 for predicting no change", "least_change_taken_as_resolved": "0.65 eV"}, "hole barrier": {"bar": "missed, with an error in a change of substrate of 0.80 eV, against a bar of 0.40 and 1.71 for predicting no change", "least_change_taken_as_resolved": "0.8 eV"}}, "failed": {"a barrier's change between two metals on one substrate": "an error of 0.44 eV, against a bar of 0.40 and 0.38 for predicting no change", "work of separation": "an error in a change of 1.04 J/m², against a bar of 0.45 and 0.54 for predicting no change"}}, "known_limit": "Against measurements of liquid metals on crystals with a gap, this method's works of separation did worse than predicting no change. They are those of ideal, clean faces, and can be many times the measured ones, above all on diamond, SiC and nitrides.", "warnings": ["Only those faces of In₄Sn₃O₁₂ that have small cells were tried, so it may have one of lower energy.", "In₄Sn₃O₁₂ is an ordered cell, which stands for a crystal whose mixed atoms are usually disordered.", "Nothing tests how far the two crystals would react in time, or whether this interface could be grown. Other faces, endings or oxygen contents can give very different values."], "caution": "Some of these results are doubtful; see the notes after them.", "substrate": {"formula": "In4Sn3O12", "space_group": "P-1", "lattice_lengths_A": [6.178, 6.266, 12.492], "face": "(001)", "cells_in_the_ending": 1, "outer_planes_before_relaxing": "SnO₂, InO at 0.6 Å, O at 1.4 Å, InO at 1.9 Å", "on_the_relaxed_bare_face": "each element's outermost atom lies at a depth of 0.0 Å for O, 0.5 Å for Sn and 1.0 Å for In", "hse06_gap_eV": 2.78, "r2scan_rvv10_gap_without_spin_orbit_coupling_eV": 1.78, "spin_orbit_coupling_included": true, "bare_ionisation_energy_eV": 8.17, "bare_electron_affinity_eV": 5.39}, "film": {"formula": "Pt", "space_group": "Fm-3m", "lattice_lengths_A": [3.935, 3.935, 3.935], "face": "(111)", "cells_in_the_ending": 1, "outer_planes_before_relaxing": "Pt, Pt at 2.3 Å", "note": "The lattice lengths are the unstrained crystal's, and the bare levels the strained film's.", "bare_work_function_eV": 5.75}, "fit": "12 cells of Pt(111) on 2 of In₄Sn₃O₁₂(001), with [01-1] along [110], in 76.4 Å² and 224 atoms; the film is strained by −1.4% and −3.7% in the plane and +3.6% along its normal", "values": {"electron_barrier_eV": 0.46, "hole_barrier_eV": 2.32, "work_of_separation_J_per_m2": 1.48, "shortest_distance_across_A": 2.04, "interface_dipole_eV": -0.1}, "standard_errors": {"work_of_separation_J_per_m2": 0.06, "electron_barrier_eV": 0.1, "hole_barrier_eV": 0.1, "interface_dipole_eV": 0.05}, "definitions": {"electron_barrier_eV": "The substrate's conduction edge less the Fermi level.", "hole_barrier_eV": "The Fermi level less the substrate's valence edge.", "work_of_separation_J_per_m2": "The energy to part the interface into two relaxed slabs, with the film still strained.", "shortest_distance_across_A": "The shortest distance between an atom of the substrate and one of the film.", "interface_dipole_eV": "How far joining raises the film's levels against the substrate's, from where a common vacuum level puts them.", "standard_errors": "Rough allowances for tied endings, a field in a slab, charge in r²SCAN's bands or a semimetal's gap on the k-mesh. They aren't statistical, and leave out the method's own error."}, "search": ["the learned potential PET-MAD, with D3's dispersion, relaxed 48 placings of 3 pairs of endings, and has a work of separation of 1.51 J/m² for this one", "In₄Sn₃O₁₂ ends, before relaxing and in one cell of its face, in SnO₂, InO at 0.6 Å, O at 1.4 Å, InO at 1.9 Å"], "other_endings": ["in the same DFT with In₄Sn₃O₁₂ ending in InO₂, SnO at 0.7 Å, O at 1.5 Å, InO at 1.9 Å, which ranks 0.02 J/m² behind: electron barrier 0.27 eV, hole barrier 2.51 eV, dipole +0.00 eV and work of separation 1.60 J/m², with a bare ionisation energy of 8.26 eV for In₄Sn₃O₁₂ and Pt–O nearest across (its joined cell's furthest atom, of O, moved 0.89 Å; less sure, for charge in r²SCAN's own bands and a rearranged bare slab)", "in the same DFT with In₄Sn₃O₁₂ ending in InO, O at 0.5 Å, SnO at 1.3 Å, InO₂ at 1.9 Å (the cut goes through a plane of InO₂, and leaves it partly filled, with InO), which ranks 0.22 J/m² behind: electron barrier −0.04 eV, hole barrier 2.82 eV, dipole +0.07 eV and work of separation 1.38 J/m², with a bare ionisation energy of 8.51 eV for In₄Sn₃O₁₂ and Pt–O nearest across (its joined cell's furthest atom, of Pt, moved 2.04 Å; less sure, for charge in r²SCAN's own bands, a negative barrier, a rearranged joined cell, a rearranged bare slab and a slab that may have changed form)", "another pair of endings ties with the first, in this ranking or in the potential's alone, so its values could have come first"], "bonding": "shortest distance across 2.04 Å (Pt–O, the film's atom first); contacts within 1.17 times their covalent radii and 0.7 Å of both atoms' shortest: Pt–O 5.2 per nm² at 2.04–2.08 Å, Pt–Sn 3.9 per nm² at 2.61–2.93 Å, Pt–In 5.2 per nm² at 2.77–3.19 Å", "structure": {"cell_A": [[5.167, 6.184, 0.0], [-7.189, 6.184, 0.0], [0.0, 0.0, 50.4]], "symbols": "O O Sn O In O In O O Sn O O In O O Sn In O O O O In Sn O O In O O Sn O O In O In O Sn O O O O Sn O In O In O O Sn O O In O O Sn In O O O O In Sn O O In O O Sn O O In O In O Sn O O O O Sn O In O In O O Sn O O In O O Sn In O O O O In Sn O O In O O Sn O O In O In O Sn O O O O Sn O In O In O O Sn O O In O O Sn In O O O O In Sn O O In O O Sn O O In O In O Sn O O Pt Pt Pt Pt Pt Pt Pt Pt Pt Pt Pt Pt Pt Pt Pt Pt Pt Pt Pt Pt Pt Pt Pt Pt Pt Pt Pt Pt Pt Pt Pt Pt Pt Pt Pt Pt Pt Pt Pt Pt Pt Pt Pt Pt Pt Pt Pt Pt Pt Pt Pt Pt Pt Pt Pt Pt Pt Pt Pt Pt Pt Pt Pt Pt Pt Pt Pt Pt Pt Pt Pt Pt", "substrate_atoms": 152, "positions_from_the_learned_potential_A": [[-4.3, 7.82, 6.8], [-6.97, 6.44, 6.67], [-2.45, 7.24, 7.21], [-2.19, 9.36, 7.4], [2.94, 3.55, 7.71], [2.59, 5.56, 8.01], [-5.6, 6.72, 8.25], [1.41, 2.68, 8.8], [-1.89, 7.4, 9.17], [-0.46, 3.22, 9.33], [-0.2, 5.2, 9.57], [-3.47, 9.8, 9.89], [3.41, 5.78, 10.15], [-4.55, 7.0, 10.34], [0.32, 3.02, 11.22], [-4.8, 8.83, 11.21], [0.4, 5.58, 11.65], [2.31, 4.69, 11.87], [-1.66, 6.21, 11.87], [-5.54, 7.51, 12.76], [-3.33, 9.03, 12.77], [-1.44, 8.13, 12.94], [3.76, 4.86, 13.43], [-0.33, 4.61, 13.48], [-2.72, 6.71, 14.23], [-4.57, 7.95, 14.55], [2.43, 3.97, 14.74], [0.27, 2.34, 14.99], [0.49, 4.35, 15.37], [-5.32, 6.32, 15.81], [-2.43, 11.01, 15.88], [-1.69, 6.97, 16.14], [-3.55, 8.16, 16.45], [-3.77, 10.1, 17.22], [1.24, 4.09, 17.29], [-4.7, 6.85, 17.73], [0.48, 1.33, 17.83], [3.3, 6.0, 17.88], [-2.24, 10.14, 18.83], [-4.58, 8.62, 18.88], [0.6, 3.1, 18.98], [0.83, 5.86, 19.43], [4.83, 6.03, 19.49], [-1.57, 7.97, 20.26], [-3.43, 9.17, 20.57], [3.49, 5.13, 20.84], [1.21, 3.63, 20.91], [1.58, 5.61, 21.35], [-4.37, 7.62, 21.72], [-0.35, 5.98, 21.97], [0.46, 2.0, 22.16], [-2.39, 9.42, 22.48], [2.4, 5.34, 23.23], [-2.7, 11.27, 23.28], [-3.68, 8.0, 23.77], [-1.79, 7.1, 23.94], [1.43, 2.44, 23.95], [-3.44, 9.93, 24.85], [-0.23, 5.24, 24.85], [1.68, 4.37, 25.03], [0.68, 1.1, 25.48], [-4.43, 7.02, 25.55], [0.44, 2.93, 26.37], [-2.39, 10.4, 26.6], [-1.61, 6.37, 26.85], [2.3, 4.8, 27.07], [-3.61, 6.75, 27.41], [-3.36, 8.81, 27.69], [-5.49, 7.19, 28.05], [1.57, 3.21, 28.27], [-0.52, 4.29, 28.6], [-6.71, 6.28, 29.47], [-2.81, 6.82, 29.31], [-2.63, 8.99, 29.61], [2.94, 4.11, 29.78], [0.53, 2.33, 29.98], [1.88, 7.82, 6.8], [-0.79, 6.44, 6.67], [3.73, 7.24, 7.21], [-1.18, 3.17, 7.4], [-3.24, 3.55, 7.71], [-3.58, 5.56, 8.01], [0.57, 6.72, 8.25], [0.4, 8.86, 8.8], [-0.88, 1.22, 9.17], [-1.47, 9.4, 9.33], [-1.21, 11.39, 9.57], [-2.46, 3.62, 9.89], [-2.76, 5.78, 10.15], [1.63, 7.0, 10.34], [-0.69, 9.2, 11.22], [1.38, 8.83, 11.21], [-5.78, 5.58, 11.65], [-3.87, 4.69, 11.87], [4.52, 6.21, 11.87], [0.64, 7.51, 12.76], [-2.32, 2.85, 12.77], [-0.43, 1.95, 12.94], [-2.41, 4.86, 13.43], [-1.34, 10.79, 13.48], [3.46, 6.71, 14.23], [1.61, 7.95, 14.55], [-3.75, 3.97, 14.74], [-0.74, 8.52, 14.99], [-0.52, 10.53, 15.37], [0.86, 6.32, 15.81], [-1.42, 4.83, 15.88], [-0.68, 0.78, 16.14], [2.63, 8.16, 16.45], [-2.76, 3.92, 17.22], [0.23, 10.27, 17.29], [1.47, 6.85, 17.73], [-0.53, 7.51, 17.83], [-2.87, 6.0, 17.88], [-1.23, 3.95, 18.83], [1.6, 8.62, 18.88], [-0.41, 9.29, 18.98], [-5.35, 5.86, 19.43], [-1.34, 6.03, 19.49], [-0.55, 1.79, 20.26], [-2.42, 2.99, 20.57], [-2.69, 5.13, 20.84], [0.2, 9.81, 20.91], [-4.6, 5.61, 21.35], [1.81, 7.62, 21.72], [-6.53, 5.98, 21.97], [-0.55, 8.18, 22.16], [-1.38, 3.24, 22.48], [-3.78, 5.34, 23.23], [-1.69, 5.09, 23.28], [2.5, 8.0, 23.77], [-0.78, 0.92, 23.94], [0.42, 8.62, 23.95], [-2.44, 3.75, 24.83], [-1.23, 11.42, 24.84], [-4.5, 4.36, 25.02], [-0.33, 7.28, 25.47], [1.74, 7.03, 25.56], [-0.59, 9.09, 26.38], [-1.38, 4.19, 26.57], [4.53, 6.36, 26.75], [-3.87, 4.77, 27.07], [2.63, 6.76, 27.43], [-2.34, 2.63, 27.68], [0.78, 7.18, 28.12], [0.52, 9.34, 28.25], [-1.47, 10.5, 28.64], [-0.73, 6.26, 29.22], [3.59, 6.93, 29.3], [-1.57, 2.79, 29.61], [-3.47, 3.67, 29.92], [-0.72, 8.29, 29.96], [-3.88, 5.23, 43.73], [-2.67, 4.2, 41.35], [-5.06, 6.26, 39.01], [-3.88, 5.22, 36.69], [-2.69, 4.23, 34.42], [-4.16, 3.76, 31.85], [-0.28, 2.14, 43.73], [0.92, 1.11, 41.35], [-1.47, 3.17, 39.01], [-0.28, 2.13, 36.72], [0.88, 1.06, 34.38], [4.49, 6.71, 32.12], [-4.81, 7.8, 43.73], [-3.61, 6.78, 41.35], [1.19, 2.65, 39.01], [-4.82, 7.79, 36.68], [-3.67, 6.77, 34.36], [-5.17, 6.26, 31.86], [-2.15, 7.29, 43.73], [-0.95, 6.26, 41.35], [-3.34, 8.32, 39.01], [-2.15, 7.28, 36.69], [-0.96, 6.29, 34.28], [-2.5, 5.81, 32.01], [-1.22, 4.71, 43.73], [-0.01, 3.68, 41.35], [-2.4, 5.74, 39.01], [-1.21, 4.72, 36.69], [-0.05, 3.69, 34.37], [-1.55, 3.19, 32.16], [1.44, 4.2, 43.73], [2.64, 3.17, 41.35], [0.25, 5.23, 39.01], [1.45, 4.2, 36.64], [2.56, 3.14, 34.28], [1.05, 2.62, 31.94], [-3.09, 9.87, 43.73], [-1.89, 8.84, 41.35], [2.91, 4.71, 39.01], [-3.09, 9.85, 36.67], [-1.93, 8.83, 34.35], [-3.46, 8.31, 32.02], [-0.43, 9.35, 43.73], [0.77, 8.32, 41.35], [-1.62, 10.38, 39.01], [-0.43, 9.34, 36.66], [0.77, 8.32, 34.31], [-0.73, 7.87, 31.99], [0.51, 6.77, 43.73], [1.71, 5.74, 41.35], [-0.68, 7.8, 39.01], [0.51, 6.76, 36.63], [1.71, 5.69, 34.18], [0.12, 5.29, 31.76], [3.16, 6.26, 43.73], [4.37, 5.23, 41.35], [1.98, 7.29, 39.01], [3.16, 6.24, 36.69], [-2.86, 11.36, 34.39], [2.72, 4.69, 31.72], [-6.53, 5.74, 43.73], [-5.33, 4.71, 41.35], [-0.53, 0.59, 39.01], [-6.53, 5.72, 36.69], [-5.33, 4.67, 34.24], [-1.73, 10.41, 31.96], [-2.94, 2.65, 43.73], [-1.74, 1.62, 41.35], [-4.13, 3.68, 39.01], [-2.94, 2.64, 36.69], [-1.77, 1.6, 34.42], [1.89, 7.28, 31.96]], "relaxed_positions_A": [[-4.3, 7.82, 6.8], [-6.97, 6.44, 6.67], [-2.45, 7.24, 7.21], [-2.19, 9.36, 7.4], [2.94, 3.55, 7.71], [2.59, 5.56, 8.01], [-5.6, 6.72, 8.25], [1.41, 2.68, 8.8], [-1.89, 7.4, 9.17], [-0.46, 3.22, 9.33], [-0.2, 5.2, 9.57], [-3.47, 9.8, 9.89], [3.41, 5.78, 10.15], [-4.55, 7.0, 10.34], [0.32, 3.02, 11.22], [-4.8, 8.83, 11.21], [0.4, 5.58, 11.65], [2.31, 4.69, 11.87], [-1.66, 6.21, 11.87], [-5.54, 7.51, 12.76], [-3.33, 9.03, 12.77], [-1.44, 8.13, 12.94], [3.76, 4.86, 13.43], [-0.33, 4.61, 13.48], [-2.72, 6.71, 14.23], [-4.57, 7.95, 14.55], [2.43, 3.97, 14.74], [0.27, 2.34, 14.99], [0.49, 4.35, 15.37], [-5.32, 6.32, 15.81], [-2.43, 11.01, 15.88], [-1.69, 6.97, 16.14], [-3.55, 8.16, 16.45], [-3.77, 10.1, 17.22], [1.24, 4.09, 17.29], [-4.7, 6.85, 17.73], [0.48, 1.33, 17.83], [3.3, 6.0, 17.88], [-2.24, 10.14, 18.83], [-4.58, 8.62, 18.88], [0.6, 3.1, 18.98], [0.83, 5.86, 19.43], [4.83, 6.03, 19.49], [-1.57, 7.97, 20.26], [-3.43, 9.17, 20.57], [3.49, 5.13, 20.84], [1.21, 3.63, 20.91], [1.58, 5.61, 21.35], [-4.37, 7.62, 21.72], [-0.35, 5.98, 21.97], [0.46, 2.0, 22.16], [-2.39, 9.42, 22.48], [2.4, 5.34, 23.23], [-2.7, 11.27, 23.28], [-3.68, 8.0, 23.77], [-1.79, 7.1, 23.94], [1.43, 2.44, 23.95], [-3.44, 9.93, 24.84], [-0.22, 5.24, 24.82], [1.68, 4.37, 25.03], [0.69, 1.1, 25.49], [-4.43, 7.01, 25.55], [0.43, 2.93, 26.37], [-2.4, 10.4, 26.6], [-1.65, 6.36, 26.79], [2.29, 4.8, 27.07], [-3.61, 6.74, 27.42], [-3.39, 8.8, 27.68], [-5.51, 7.17, 28.03], [1.56, 3.22, 28.27], [-0.54, 4.3, 28.57], [-6.68, 6.28, 29.53], [-2.77, 6.82, 29.29], [-2.64, 9.0, 29.61], [2.93, 4.13, 29.76], [0.54, 2.37, 29.98], [1.88, 7.82, 6.8], [-0.79, 6.44, 6.67], [3.73, 7.24, 7.21], [-1.18, 3.17, 7.4], [-3.24, 3.55, 7.71], [-3.58, 5.56, 8.01], [0.57, 6.72, 8.25], [0.4, 8.86, 8.8], [-0.88, 1.22, 9.17], [-1.47, 9.4, 9.33], [-1.21, 11.39, 9.57], [-2.46, 3.62, 9.89], [-2.76, 5.78, 10.15], [1.63, 7.0, 10.34], [-0.69, 9.2, 11.22], [1.38, 8.83, 11.21], [-5.78, 5.58, 11.65], [-3.87, 4.69, 11.87], [4.52, 6.21, 11.87], [0.64, 7.51, 12.76], [-2.32, 2.85, 12.77], [-0.43, 1.95, 12.94], [-2.41, 4.86, 13.43], [-1.34, 10.79, 13.48], [3.46, 6.71, 14.23], [1.61, 7.95, 14.55], [-3.75, 3.97, 14.74], [-0.74, 8.52, 14.99], [-0.52, 10.53, 15.37], [0.86, 6.32, 15.81], [-1.42, 4.83, 15.88], [-0.68, 0.78, 16.14], [2.63, 8.16, 16.45], [-2.76, 3.92, 17.22], [0.23, 10.27, 17.29], [1.47, 6.85, 17.73], [-0.53, 7.51, 17.83], [-2.87, 6.0, 17.88], [-1.23, 3.95, 18.83], [1.6, 8.62, 18.88], [-0.41, 9.29, 18.98], [-5.35, 5.86, 19.43], [-1.34, 6.03, 19.49], [-0.55, 1.79, 20.26], [-2.42, 2.99, 20.57], [-2.69, 5.13, 20.84], [0.2, 9.81, 20.91], [-4.6, 5.61, 21.35], [1.81, 7.62, 21.72], [-6.53, 5.98, 21.97], [-0.55, 8.18, 22.16], [-1.38, 3.24, 22.48], [-3.78, 5.34, 23.23], [-1.69, 5.09, 23.28], [2.5, 8.0, 23.77], [-0.78, 0.92, 23.94], [0.42, 8.62, 23.95], [-2.44, 3.75, 24.82], [-1.22, 11.42, 24.82], [-4.51, 4.36, 25.03], [-0.33, 7.27, 25.48], [1.73, 7.02, 25.56], [-0.6, 9.09, 26.37], [-1.4, 4.19, 26.57], [4.49, 6.35, 26.7], [-3.89, 4.77, 27.07], [2.62, 6.77, 27.43], [-2.37, 2.63, 27.67], [0.74, 7.16, 28.09], [0.5, 9.34, 28.26], [-1.49, 10.51, 28.62], [-0.69, 6.25, 29.31], [3.62, 6.94, 29.27], [-1.57, 2.8, 29.61], [-3.47, 3.7, 29.91], [-0.71, 8.33, 29.94], [-3.75, 5.03, 43.74], [-2.55, 4.0, 41.36], [-4.94, 6.06, 39.02], [-3.83, 5.12, 36.72], [-2.69, 4.19, 34.45], [-4.14, 3.8, 31.85], [-0.16, 1.94, 43.74], [1.04, 0.91, 41.36], [-1.35, 2.97, 39.02], [-0.21, 2.03, 36.73], [0.91, 1.04, 34.41], [4.5, 6.75, 32.16], [-4.69, 7.61, 43.74], [-3.49, 6.58, 41.36], [1.31, 2.46, 39.02], [-4.75, 7.69, 36.7], [-3.64, 6.74, 34.38], [-5.16, 6.29, 31.89], [-2.03, 7.09, 43.74], [-0.83, 6.06, 41.36], [-3.22, 8.12, 39.02], [-2.08, 7.17, 36.69], [-0.94, 6.24, 34.3], [-2.49, 5.84, 32.06], [-1.1, 4.52, 43.74], [0.11, 3.49, 41.36], [-2.28, 5.55, 39.02], [-1.15, 4.61, 36.72], [-0.03, 3.67, 34.4], [-1.53, 3.21, 32.19], [1.56, 4.0, 43.74], [2.77, 2.97, 41.36], [0.37, 5.03, 39.02], [1.52, 4.09, 36.66], [2.58, 3.13, 34.28], [1.06, 2.66, 31.95], [-2.97, 9.67, 43.74], [-1.76, 8.64, 41.36], [3.03, 4.52, 39.02], [-3.03, 9.74, 36.68], [-1.9, 8.8, 34.34], [-3.44, 8.33, 32.04], [-0.31, 9.15, 43.74], [0.89, 8.13, 41.36], [-1.5, 10.18, 39.02], [-0.37, 9.23, 36.66], [0.79, 8.29, 34.31], [-0.72, 7.93, 31.98], [0.63, 6.58, 43.74], [1.83, 5.55, 41.36], [-0.56, 7.61, 39.02], [0.58, 6.65, 36.62], [1.73, 5.67, 34.17], [0.12, 5.32, 31.78], [3.28, 6.06, 43.74], [4.49, 5.03, 41.36], [2.1, 7.09, 39.02], [3.22, 6.14, 36.71], [-2.84, 11.33, 34.41], [2.73, 4.72, 31.7], [-6.41, 5.55, 43.74], [-5.21, 4.52, 41.36], [-0.41, 0.39, 39.02], [-6.46, 5.61, 36.69], [-5.31, 4.65, 34.26], [-1.74, 10.45, 31.99], [-2.82, 2.46, 43.74], [-1.62, 1.43, 41.36], [-4.01, 3.49, 39.02], [-2.89, 2.54, 36.72], [-1.75, 1.57, 34.45], [1.9, 7.32, 32.0]], "largest_force_eV_per_A": 0.051}, "notes_on_the_results": {"warnings": ["Alone, the slab of Pt has rearranged, moving an atom of Pt by 1.5 Å. Its bare levels are that slab's, and the work is measured against it."]}, "run_times": ["structure search with the learned potential PET-MAD and D3 (224 atoms): 929 s on 16 vCPUs (AMD EPYC).", "r²SCAN+rVV10 potentials and edges of a bulk crystal in our DFT code (38 atoms): 14 s on 16 vCPUs (AMD EPYC).", "HSE06 band edges of a bulk crystal in our DFT code (38 atoms): 17 s on 60 vCPUs (AMD EPYC).", "r²SCAN+rVV10 relaxation of a slab in our DFT code, 7 runs (72 to 224 atoms): 120 to 1,738 s each on 16 vCPUs (AMD EPYC, Intel Xeon).", "r²SCAN+rVV10 single point of a slab in our DFT code, 3 runs (224 atoms): 410 to 700 s each on 60 vCPUs (AMD EPYC).", "r²SCAN+rVV10 single point of a slab in our DFT code, 4 runs (72 to 152 atoms): 214 to 272 s each on 16 vCPUs (AMD EPYC, Intel Xeon)."]}